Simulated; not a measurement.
{"title": "Diffusion of Ta through Ti₂AlN, as an interstitial", "method": "Plane-wave PAW DFT in our DFT code, in a neutral periodic cell of the ideal crystal, of fixed size, at 0 K, with no zero-point energy or spin–orbit coupling. The learned potential PET-OMat-S 1.0 proposed starting structures, and gives none of the values. r²SCAN relaxed them with quicker settings: a 2×2×2 k-mesh, a smearing of 0.2 eV, coarser grids, larger cores for a host's late metals, and plane waves that fade out around 390 eV. r²SCAN's energies are single points at those structures, on a 6×6×5 mesh (interpolated from a coarser one) with that cutoff at 510 eV and a search for lower electronic and magnetic states, and are extrapolated from a smearing of 0.1 eV to none. Tantalum has 13 valence electrons.", "search": "Since a low form had been set aside, a wider search let a displaced atom go about 5.9 Å from the guest, in place of 4.7. That one isn't kept. In the one that is, the potential found 26 forms and tried 91 paths between them. Over all the searches, r²SCAN made 37 relaxations, screened the saddles that could matter by single points, and made 0 climbing-image elastic bands, from bent starts. No saddle's vibrations were calculated. The search lets the guest push out a host atom that stays near, but adds no other defect to the ideal crystal. This is diffusion through the perfect lattice, while in a real film grain boundaries are often much faster.", "definitions": "The migration barrier is the highest saddle of the lowest path found on which the guest can travel without end, over the defect's lowest form. The highest saddle over the guest's own element is the solution energy plus the barrier. The guest comes from body-centred cubic Ta. A relaxation volume is by how much the defect would swell the crystal at a fixed shape (which the bulk modulus also assumes), and directions are on the conventional cell's three axes.", "known_errors": "Interstitials' barriers in compounds haven't been checked against measurements. In tests, a final mesh 1.6 times as dense moved 9 barriers by 0.01 eV on average (0.4% of their size, and 0.03 eV at most), and 21 vacancies' formation energies by 0.03 eV on average (1.4% of their size, and 0.13 eV at most). Cells of twice the size moved 14 barriers by 0.09 eV on average (3.0% of their size, and 0.39 eV at most), and 12 vacancies' formation energies by 0.07 eV on average (2.3% of their size, and 0.29 eV at most). VASP in our DFT code's place moved 7 barriers by 0.01 eV on average (0.3% of their size, and 0.02 eV at most), and 4 vacancies' formation energies by 0.01 eV on average (0.3% of their size, and 0.02 eV at most). The search can miss a lower path or form. Of 53 routes that a test searched again, twice as hard and with other potentials, 4 ended with a saddle or a resting form over 0.1 eV lower, and 2 with one that much higher, by up to 23% of the barrier. ", "host": {"name": "Ti₂AlN", "structure": "layered MAX phase", "space_group": "P6_3/mmc (194)", "r²SCAN lattice constants, Å": [2.977, 2.977, 13.621], "r²SCAN bulk modulus, GPa": 167, "supercell": "128 sites, at least 11.91 Å from their images", "formation energy, eV per atom": {"r²SCAN": -1.3, "PBEsol": -1.29, "RPBE": -1.07, "optB86b-vdW": -1.28}, "r²SCAN mean Bader charges, e": {"Ti": 1.36, "Al": -0.84, "N": -1.88}}, "no_result": "No compact form of this defect lasted in r²SCAN.", "run_times": ["r²SCAN relaxation of the perfect supercell, in our DFT code (128 atoms): 70 s on 16 vCPUs (AMD EPYC).", "r²SCAN single points at the full cutoff, on the fine mesh with a search for lower electronic states, and on the coarse mesh, in our DFT code (128 atoms): 373 s on 32 vCPUs (AMD EPYC).", "single points in PBEsol, RPBE, optB86b-vdW, in our DFT code (128 atoms): 147 s on 8 vCPUs (AMD EPYC).", "relaxations of a reference crystal or molecule in each functional, in our DFT code, 10 runs (1 to 8 atoms): 5 to 39 s each on 8 vCPUs (AMD EPYC, Intel Xeon).", "a search for forms and paths with the learned potential PET-OMat-S 1.0, which only proposes structures, 2 runs (129 atoms): 2,017 to 2,226 s each on 8 vCPUs (AMD EPYC).", "a stretch of the search for the lowest path, which is many r²SCAN relaxations and elastic bands, in our DFT code, 6 runs (129 atoms): 1,607 to 3,783 s each on 16 vCPUs (AMD EPYC, Intel Xeon)."]}